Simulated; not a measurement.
{"material": "P4₂/mbc SeO₂(100) on I4₁/amd HfSiO₄(110)", "family": "junctions of semiconductors and insulators", "design": {"substrate": "HfSiO4", "film": "SeO2", "fit": 1}, "method": "One abrupt interface between two stoichiometric slabs in vacuum, at 0 K, with the film strained to the substrate. Indices are on the axes of each space group's standard setting. Each crystal was relaxed beforehand in r²SCAN+rVV10 in VASP. The learned potential PET-MAD ranked its faces and endings, and with D3 chose the arrangement, and but for magnetic metals and some other magnets set the film's thinning and inner displacements and each slab's far face, which DFT holds as they are. r²SCAN+rVV10 in our DFT code (PAW, 480 eV, dipole correction) relaxed up to 6 Å on each side of the interface, and the same atoms of each slab alone, for up to three pairs of endings. The values are those of the pair with the highest work of separation less the cost of its two cuts, which is the potential's less what the bare slabs gain in DFT. Band edges are those of the unstrained bulk crystals in HSE06, plus any spin–orbit shift from r²SCAN in VASP, lined up by the atoms' potentials in each slab's middle, and followed to the interface along any field there.", "check_against_measurements": {"summary": "The valence offsets were compared with published measurements on 103 pairs, whatever face was measured, and the conduction offsets on 40, many of them derived from measured gaps. They were 0.91 and 0.93 eV off (root mean square). Half of the valence offsets were within 0.38 eV, but 19 missed by over 1 eV, and the worst by 3.9 eV. Sorted afterwards, those with a face that is said to be made neutral by a partly filled plane, or with a warning of a field, did no better than predicting no change, and those with a gap of over 6 eV were about 1.2 eV off. The work and the dipole are unchecked. About a fifth of the library was added after this comparison: most of its magnets, ordered alloys and semimetals, every crystal of over 24 atoms, and those with Pr, Nd or a noble gas.", "properties": {"valence offset": {"bar": "missed, with a mean error in a change of 0.92 eV, against a bar of 0.35 and 1.76 for predicting no change", "least_change_taken_as_resolved": "0.95 eV"}, "conduction offset": {"bar": "missed, with a mean error in a change of 0.70 eV, against a bar of 0.35 and 1.42 for predicting no change", "least_change_taken_as_resolved": "0.95 eV"}}}, "warnings": ["Nothing tests how far the two crystals would react in time, or whether this interface could be grown. Other faces, endings or oxygen contents can give very different values."], "caution": "Some of these results are doubtful; see the notes after them.", "substrate": {"formula": "HfSiO4", "space_group": "I4_1/amd", "lattice_lengths_A": [6.557, 6.557, 5.963], "face": "(110)", "cells_in_the_ending": 1, "outer_planes_before_relaxing": "O₂, HfSi at 0.9 Å, O₂ at 1.7 Å, O₂ at 2.3 Å", "on_the_relaxed_bare_face": "each element's outermost atom lies at a depth of 0.0 Å for O, 0.8 Å for Si and 1.0 Å for Hf", "hse06_gap_eV": 7.29, "r2scan_rvv10_gap_without_spin_orbit_coupling_eV": 6.06, "spin_orbit_coupling_included": true, "bare_ionisation_energy_eV": 9.47, "bare_electron_affinity_eV": 2.18}, "film": {"formula": "SeO2", "space_group": "P4_2/mbc", "lattice_lengths_A": [8.244, 8.244, 5.059], "face": "(100)", "cells_in_the_ending": 1, "outer_planes_before_relaxing": "O, SeO₂ at 1.6 Å, SeO at 2.1 Å, SeO at 3.1 Å", "on_the_relaxed_bare_face": "each element's outermost atom lies at a depth of 0.0 Å for O and 1.6 Å for Se", "note": "The lattice lengths are the unstrained crystal's, and the bare levels the strained film's.", "hse06_gap_eV": 5.02, "r2scan_rvv10_gap_without_spin_orbit_coupling_eV": 4.0, "spin_orbit_coupling_included": true, "bare_ionisation_energy_eV": 9.15, "bare_electron_affinity_eV": 4.13}, "fit": "2 cells of SeO₂(100) on 3 of HfSiO₄(110), with [011] along [1-10], in 82.9 Å² and 264 atoms; the film is strained by +4.5% and −4.9% in the plane and −0.2% along its normal", "values": {"valence_offset_eV": -0.05, "conduction_offset_eV": -2.33, "work_of_separation_J_per_m2": 0.51, "shortest_distance_across_A": 2.27, "interface_dipole_eV": -0.37, "alignment": "between types I and II, as the two valence edges are nearly level"}, "standard_errors": {}, "definitions": {"valence_offset_eV": "The film's valence edge less the substrate's.", "conduction_offset_eV": "The film's conduction edge less the substrate's.", "work_of_separation_J_per_m2": "The energy to part the interface into two relaxed slabs, with the film still strained.", "shortest_distance_across_A": "The shortest distance between an atom of the substrate and one of the film.", "interface_dipole_eV": "How far joining raises the film's levels against the substrate's, from where a common vacuum level puts them."}, "search": ["the learned potential PET-MAD, with D3's dispersion, relaxed 32 placings, and has a work of separation of 0.53 J/m² for this one", "HfSiO₄ ends, before relaxing and in one cell of its face, in O₂, HfSi at 0.9 Å, O₂ at 1.7 Å, O₂ at 2.3 Å", "SeO₂ ends, before relaxing and in one cell of its face, in O, SeO₂ at 1.6 Å, SeO at 2.1 Å, SeO at 3.1 Å"], "other_endings": [], "bonding": "shortest distance across 2.27 Å (O–Hf, the film's atom first); contacts within 1.17 times their covalent radii and 0.7 Å of both atoms' shortest: O–Hf 2.4 per nm² at 2.27 Å", "structure": {"cell_A": [[-7.8, 5.015, 0.0], [-0.937, -10.03, 0.0], [0.0, 0.0, 56.0]], "symbols": "O O Hf Si O O O O Hf Si O O O O Hf Si O O O O Hf Si O O O O Hf Si O O O O Hf Si O O O O Hf Si O O O O Hf Si O O O O Hf Si O O O O Hf Si O O O O Hf Si O O O O Hf Si O O O O Hf Si O O O O Hf Si O O O O Hf Si O O O O Hf Si O O O O Hf Si O O O O Hf Si O O O O Hf Si O O O O Hf Si O O O O Hf Si O O O O Hf Si O O O O Hf Si O O O O Hf Si O O O Se O O O Se Se O O O Se O O Se O O O Se Se O O O Se O O Se O O O Se Se O O O Se O O Se O O O Se Se O O O Se O O Se O O O Se Se O O O Se O O Se O O O Se Se O O O Se O O Se O O O Se Se O O O Se O O Se O O O Se Se O O O Se O O Se O O O Se Se O O O Se O O Se O O O Se Se O O O Se O", "substrate_atoms": 144, "positions_from_the_learned_potential_A": [[-6.86, 1.08, 7.55], [-4.15, -1.09, 7.53], [-0.47, -5.02, 8.59], [-6.66, 2.51, 8.33], [-8.0, 2.21, 9.28], [-3.03, -2.2, 9.3], [-1.91, -4.59, 9.98], [-1.33, -0.42, 9.99], [-1.61, -2.51, 10.8], [-5.51, 0.0, 10.83], [-3.36, -3.65, 11.69], [-7.66, 3.65, 11.68], [-2.62, -1.36, 12.28], [-0.6, -3.65, 12.28], [-6.66, 2.51, 13.14], [-0.47, -5.02, 13.14], [-4.06, -0.44, 14.0], [-6.96, 0.44, 14.0], [-0.31, -2.07, 14.6], [-2.92, -2.95, 14.6], [-5.51, -0.0, 15.46], [-1.61, -2.51, 15.46], [-1.75, -1.14, 16.32], [-1.47, -3.88, 16.32], [-6.52, 1.14, 16.92], [-4.51, -1.14, 16.92], [-0.47, -5.02, 17.78], [-6.66, 2.51, 17.78], [-7.96, 2.07, 18.63], [-3.06, -2.07, 18.63], [-1.92, -4.57, 19.24], [-1.3, -0.44, 19.24], [-1.61, -2.51, 20.1], [-5.51, -0.0, 20.1], [-3.36, -3.65, 20.96], [-7.66, 3.64, 20.93], [-2.61, -1.38, 21.56], [-0.61, -3.65, 21.54], [-6.66, 2.53, 22.42], [-0.51, -5.01, 22.41], [-4.07, -0.44, 23.24], [-6.99, 0.42, 23.27], [-0.28, -2.12, 23.83], [-2.95, -2.85, 23.96], [-3.25, -4.98, 24.74], [-1.54, -2.58, 24.82], [-1.41, -1.2, 25.68], [-1.49, -4.06, 25.46], [-2.28, -8.95, 7.55], [-6.44, 3.93, 7.53], [-2.76, -0.0, 8.59], [-2.08, -7.52, 8.33], [-3.43, -7.82, 9.28], [-5.32, 2.81, 9.3], [-4.19, 0.43, 9.98], [-4.55, -5.44, 9.99], [-4.84, -7.52, 10.8], [-0.94, -10.03, 10.83], [-5.64, 1.36, 11.69], [-3.09, -6.38, 11.68], [-5.84, -6.38, 12.28], [-2.89, 1.36, 12.28], [-2.08, -7.52, 13.14], [-2.76, -0.0, 13.14], [-7.28, -5.46, 14.0], [-1.45, 0.44, 14.0], [-3.53, -7.08, 14.6], [-5.2, 2.07, 14.6], [-0.0, 0.0, 15.46], [-4.84, -7.52, 15.46], [-4.98, -6.15, 16.32], [-3.76, 1.14, 16.32], [-1.94, -8.89, 16.92], [-6.8, 3.88, 16.92], [-2.76, 0.0, 17.78], [-2.08, -7.52, 17.78], [-3.38, -7.96, 18.63], [-5.35, 2.95, 18.63], [-4.21, 0.44, 19.24], [-4.53, -5.46, 19.24], [-4.84, -7.52, 20.1], [-0.0, 0.0, 20.1], [-5.65, 1.37, 20.95], [-3.09, -6.39, 20.93], [-5.84, -6.37, 21.57], [-2.89, 1.35, 21.52], [-2.08, -7.51, 22.44], [-2.75, -0.0, 22.39], [-7.32, -5.41, 23.28], [-1.44, 0.44, 23.24], [-3.56, -7.21, 23.86], [-5.27, 2.14, 23.93], [-5.54, -0.05, 24.6], [-3.91, 2.47, 24.83], [-4.68, -6.22, 25.72], [-4.11, 1.04, 25.66], [-4.57, -3.94, 7.55], [-1.86, -6.1, 7.53], [-5.98, -5.02, 8.59], [-4.37, -2.51, 8.33], [-5.72, -2.8, 9.28], [-0.75, -7.22, 9.3], [-7.42, -4.59, 9.98], [-6.84, -0.42, 9.99], [-7.13, -2.51, 10.8], [-3.23, -5.01, 10.83], [-1.07, -8.67, 11.69], [-5.38, -1.36, 11.68], [-8.13, -1.36, 12.28], [-6.12, -3.65, 12.28], [-4.37, -2.51, 13.14], [-5.98, -5.02, 13.14], [-1.77, -5.46, 14.0], [-4.68, -4.57, 14.0], [-5.82, -2.07, 14.6], [-8.43, -2.95, 14.6], [-3.22, -5.02, 15.46], [-7.12, -2.51, 15.46], [-7.26, -1.14, 16.32], [-6.99, -3.88, 16.32], [-4.23, -3.88, 16.92], [-2.22, -6.15, 16.92], [-5.98, -5.02, 17.78], [-4.37, -2.51, 17.78], [-5.67, -2.95, 18.63], [-0.78, -7.08, 18.63], [-7.43, -4.57, 19.24], [-6.82, -0.44, 19.24], [-7.12, -2.51, 20.1], [-3.22, -5.02, 20.1], [-1.07, -8.66, 20.95], [-5.37, -1.37, 20.95], [-8.13, -1.35, 21.54], [-6.1, -3.65, 21.56], [-4.35, -2.53, 22.44], [-5.99, -5.01, 22.45], [-1.86, -5.44, 23.21], [-4.67, -4.58, 23.31], [-5.79, -2.16, 23.92], [-8.43, -2.79, 23.93], [-1.02, -9.97, 24.72], [-7.1, -2.54, 24.9], [-6.87, -1.14, 25.74], [-7.23, -3.95, 25.69], [-7.74, -3.77, 48.47], [-7.49, -3.8, 46.9], [-6.26, -5.17, 46.74], [-5.56, 2.34, 46.71], [-0.35, -1.29, 46.49], [-1.94, -1.28, 46.16], [-6.48, -6.4, 45.5], [-4.42, -1.52, 45.05], [-1.99, -2.8, 45.22], [-1.95, -0.2, 44.74], [-3.05, 1.29, 44.77], [-6.57, -3.83, 44.14], [-3.11, 1.45, 43.16], [-6.81, -3.73, 42.53], [-8.28, -4.8, 42.39], [-7.42, 2.73, 42.55], [-5.79, -6.11, 42.17], [-3.71, -1.1, 41.88], [-7.39, 3.9, 41.18], [-1.2, -1.1, 40.89], [-3.75, -2.3, 40.54], [-3.61, 0.2, 40.62], [-2.16, 1.29, 40.57], [-7.79, -3.59, 40.0], [-2.82, -8.77, 38.94], [-7.51, -3.63, 38.38], [-6.39, -5.05, 38.41], [-5.58, 2.48, 38.32], [-0.21, -1.23, 38.06], [-1.83, -1.22, 37.77], [-6.42, -6.25, 37.07], [-4.34, -1.24, 36.77], [-1.91, -2.53, 36.51], [-1.78, -0.02, 36.43], [-2.91, 1.4, 36.47], [-6.53, -3.77, 35.86], [-3.18, 1.44, 34.84], [-6.79, -3.74, 34.23], [-8.25, -4.82, 34.2], [-7.44, 2.7, 34.28], [-5.79, -6.11, 33.94], [-3.71, -1.1, 33.65], [-7.39, 3.9, 32.95], [-1.18, -1.06, 32.63], [-3.76, -2.27, 32.26], [-3.67, 0.23, 32.43], [-2.2, 1.3, 32.29], [-7.67, -3.56, 31.64], [-1.96, 1.22, 30.68], [-7.59, -3.78, 30.03], [-6.57, -5.26, 30.1], [-5.57, 2.18, 29.66], [-0.36, -1.59, 29.82], [-1.89, -1.3, 29.34], [-6.38, -6.37, 28.68], [-4.59, -1.37, 28.04], [-2.05, -2.58, 28.07], [-1.35, -0.07, 28.15], [-2.17, 1.34, 27.41], [-2.22, -8.62, 26.03], [-7.27, 1.24, 48.47], [-7.02, 1.22, 46.9], [-5.79, -0.16, 46.74], [-6.03, -2.68, 46.71], [-0.82, -6.31, 46.49], [-2.41, -6.29, 46.16], [-6.01, -1.39, 45.5], [-4.89, -6.53, 45.05], [-2.46, -7.82, 45.22], [-2.42, -5.22, 44.74], [-3.52, -3.73, 44.77], [-6.1, 1.19, 44.14], [-3.58, -3.56, 43.16], [-6.34, 1.28, 42.53], [-7.81, 0.22, 42.39], [-7.89, -2.29, 42.55], [-5.32, -1.09, 42.17], [-4.18, -6.12, 41.88], [-7.85, -1.11, 41.18], [-1.67, -6.12, 40.89], [-4.22, -7.32, 40.54], [-4.08, -4.82, 40.62], [-2.63, -3.72, 40.57], [-7.32, 1.43, 40.0], [-2.35, -3.76, 38.94], [-7.04, 1.39, 38.38], [-5.92, -0.03, 38.41], [-6.05, -2.54, 38.32], [-0.68, -6.24, 38.06], [-2.3, -6.24, 37.77], [-5.95, -1.23, 37.07], [-4.81, -6.26, 36.77], [-2.38, -7.55, 36.51], [-2.25, -5.03, 36.43], [-3.37, -3.62, 36.47], [-6.06, 1.24, 35.86], [-3.64, -3.58, 34.84], [-6.32, 1.28, 34.23], [-7.78, 0.2, 34.2], [-7.91, -2.32, 34.28], [-5.32, -1.09, 33.94], [-4.18, -6.12, 33.65], [-7.85, -1.11, 32.95], [-1.66, -6.07, 32.64], [-4.22, -7.29, 32.27], [-4.14, -4.78, 32.42], [-2.69, -3.72, 32.28], [-7.21, 1.33, 31.62], [-2.47, -3.8, 30.66], [-7.08, 1.17, 30.02], [-5.96, -0.26, 29.98], [-6.1, -2.85, 29.53], [-0.7, -6.22, 29.9], [-2.28, -6.28, 29.48], [-6.14, -1.34, 28.53], [-4.77, -6.34, 28.58], [-1.98, -7.57, 28.26], [-2.27, -5.09, 28.1], [-3.45, -3.73, 28.07], [-3.89, -3.8, 26.5]], "relaxed_positions_A": [[-6.86, 1.08, 7.55], [-4.15, -1.09, 7.53], [-0.47, -5.02, 8.59], [-6.66, 2.51, 8.33], [-8.0, 2.21, 9.28], [-3.03, -2.2, 9.3], [-1.91, -4.59, 9.98], [-1.33, -0.42, 9.99], [-1.61, -2.51, 10.8], [-5.51, 0.0, 10.83], [-3.36, -3.65, 11.69], [-7.66, 3.65, 11.68], [-2.62, -1.36, 12.28], [-0.6, -3.65, 12.28], [-6.66, 2.51, 13.14], [-0.47, -5.02, 13.14], [-4.06, -0.44, 14.0], [-6.96, 0.44, 14.0], [-0.31, -2.07, 14.6], [-2.92, -2.95, 14.6], [-5.51, 0.0, 15.46], [-1.61, -2.51, 15.46], [-1.75, -1.14, 16.32], [-1.47, -3.88, 16.32], [-6.52, 1.14, 16.92], [-4.51, -1.14, 16.92], [-0.47, -5.02, 17.78], [-6.66, 2.51, 17.78], [-7.96, 2.07, 18.63], [-3.06, -2.07, 18.63], [-1.92, -4.57, 19.24], [-1.3, -0.44, 19.24], [-1.61, -2.51, 20.1], [-5.51, 0.0, 20.1], [-3.36, -3.66, 20.97], [-7.66, 3.65, 20.95], [-2.6, -1.38, 21.56], [-0.61, -3.65, 21.55], [-6.65, 2.53, 22.42], [-0.5, -5.01, 22.41], [-4.06, -0.44, 23.24], [-6.98, 0.42, 23.28], [-0.27, -2.13, 23.85], [-2.94, -2.85, 23.95], [-3.23, -4.98, 24.73], [-1.54, -2.57, 24.82], [-1.42, -1.19, 25.68], [-1.52, -4.04, 25.5], [-2.28, -8.95, 7.55], [-6.44, 3.93, 7.53], [-2.76, -0.0, 8.59], [-2.08, -7.52, 8.33], [-3.43, -7.82, 9.28], [-5.32, 2.81, 9.3], [-4.19, 0.43, 9.98], [-4.55, -5.44, 9.99], [-4.84, -7.52, 10.8], [-0.94, -10.03, 10.83], [-5.64, 1.36, 11.69], [-3.09, -6.38, 11.68], [-5.84, -6.38, 12.28], [-2.89, 1.36, 12.28], [-2.08, -7.52, 13.14], [-2.76, 0.0, 13.14], [-7.28, -5.46, 14.0], [-1.45, 0.44, 14.0], [-3.53, -7.08, 14.6], [-5.2, 2.07, 14.6], [0.0, 0.0, 15.46], [-4.84, -7.52, 15.46], [-4.98, -6.15, 16.32], [-3.76, 1.14, 16.32], [-1.94, -8.89, 16.92], [-6.8, 3.88, 16.92], [-2.76, 0.0, 17.78], [-2.08, -7.52, 17.78], [-3.38, -7.96, 18.63], [-5.35, 2.95, 18.63], [-4.21, 0.44, 19.24], [-4.53, -5.46, 19.24], [-4.84, -7.52, 20.1], [0.0, 0.0, 20.1], [-5.65, 1.36, 20.96], [-3.09, -6.39, 20.94], [-5.83, -6.37, 21.58], [-2.89, 1.35, 21.52], [-2.08, -7.51, 22.43], [-2.75, -0.0, 22.39], [-7.31, -5.42, 23.28], [-1.44, 0.45, 23.24], [-3.56, -7.2, 23.85], [-5.27, 2.15, 23.96], [-5.53, -0.05, 24.6], [-3.9, 2.47, 24.83], [-4.62, -6.25, 25.75], [-4.08, 1.03, 25.67], [-4.57, -3.94, 7.55], [-1.86, -6.1, 7.53], [-5.98, -5.02, 8.59], [-4.37, -2.51, 8.33], [-5.72, -2.8, 9.28], [-0.75, -7.22, 9.3], [-7.42, -4.59, 9.98], [-6.84, -0.42, 9.99], [-7.13, -2.51, 10.8], [-3.23, -5.01, 10.83], [-1.07, -8.67, 11.69], [-5.38, -1.36, 11.68], [-8.13, -1.36, 12.28], [-6.12, -3.65, 12.28], [-4.37, -2.51, 13.14], [-5.98, -5.02, 13.14], [-1.77, -5.46, 14.0], [-4.68, -4.57, 14.0], [-5.82, -2.07, 14.6], [-8.43, -2.95, 14.6], [-3.22, -5.02, 15.46], [-7.12, -2.51, 15.46], [-7.26, -1.14, 16.32], [-6.99, -3.88, 16.32], [-4.23, -3.88, 16.92], [-2.22, -6.15, 16.92], [-5.98, -5.02, 17.78], [-4.37, -2.51, 17.78], [-5.67, -2.95, 18.63], [-0.78, -7.08, 18.63], [-7.43, -4.57, 19.24], [-6.82, -0.44, 19.24], [-7.12, -2.51, 20.1], [-3.22, -5.02, 20.1], [-1.07, -8.66, 20.96], [-5.37, -1.37, 20.96], [-8.13, -1.36, 21.55], [-6.1, -3.65, 21.56], [-4.35, -2.52, 22.43], [-5.99, -5.01, 22.44], [-1.84, -5.44, 23.22], [-4.68, -4.57, 23.32], [-5.78, -2.16, 23.93], [-8.43, -2.8, 23.94], [-1.01, -9.98, 24.7], [-7.09, -2.54, 24.9], [-6.87, -1.14, 25.75], [-7.24, -3.96, 25.7], [-7.81, -3.76, 48.41], [-7.56, -3.78, 46.84], [-6.33, -5.16, 46.68], [-5.63, 2.35, 46.65], [-0.42, -1.28, 46.43], [-2.01, -1.26, 46.1], [-6.55, -6.39, 45.44], [-4.49, -1.5, 44.99], [-2.06, -2.79, 45.16], [-2.02, -0.19, 44.68], [-3.12, 1.3, 44.71], [-6.64, -3.81, 44.07], [-3.18, 1.46, 43.1], [-6.88, -3.72, 42.47], [-8.35, -4.78, 42.33], [-7.49, 2.74, 42.49], [-5.86, -6.09, 42.11], [-3.78, -1.09, 41.82], [-7.46, 3.91, 41.12], [-1.27, -1.09, 40.83], [-3.82, -2.29, 40.48], [-3.68, 0.21, 40.56], [-2.23, 1.31, 40.51], [-7.86, -3.58, 39.94], [-2.89, -8.76, 38.88], [-7.58, -3.61, 38.32], [-6.46, -5.03, 38.35], [-5.65, 2.49, 38.26], [-0.28, -1.21, 38.0], [-1.9, -1.21, 37.7], [-6.49, -6.23, 37.01], [-4.41, -1.23, 36.71], [-1.98, -2.52, 36.45], [-1.85, -0.01, 36.37], [-2.98, 1.41, 36.41], [-6.6, -3.76, 35.79], [-3.25, 1.45, 34.78], [-6.86, -3.72, 34.17], [-8.32, -4.8, 34.14], [-7.51, 2.71, 34.22], [-5.86, -6.09, 33.88], [-3.78, -1.09, 33.59], [-7.46, 3.91, 32.89], [-1.25, -1.03, 32.57], [-3.81, -2.26, 32.21], [-3.74, 0.24, 32.38], [-2.26, 1.31, 32.24], [-7.77, -3.5, 31.63], [-2.0, 1.22, 30.64], [-7.66, -3.73, 30.02], [-6.68, -5.23, 30.15], [-5.64, 2.22, 29.68], [-0.4, -1.6, 29.8], [-1.93, -1.29, 29.3], [-6.45, -6.32, 28.7], [-4.64, -1.35, 28.06], [-2.09, -2.58, 28.06], [-1.36, -0.06, 28.13], [-2.2, 1.35, 27.38], [-2.24, -8.6, 26.03], [-7.34, 1.26, 48.41], [-7.09, 1.23, 46.84], [-5.86, -0.14, 46.68], [-6.1, -2.66, 46.65], [-0.89, -6.29, 46.43], [-2.48, -6.28, 46.1], [-6.08, -1.38, 45.44], [-4.96, -6.52, 44.99], [-2.53, -7.81, 45.16], [-2.49, -5.2, 44.68], [-3.59, -3.71, 44.71], [-6.17, 1.2, 44.07], [-3.65, -3.55, 43.1], [-6.41, 1.29, 42.47], [-7.88, 0.23, 42.33], [-7.96, -2.27, 42.49], [-5.39, -1.08, 42.11], [-4.25, -6.11, 41.82], [-7.92, -1.1, 41.12], [-1.74, -6.11, 40.83], [-4.29, -7.31, 40.48], [-4.15, -4.81, 40.56], [-2.7, -3.71, 40.51], [-7.39, 1.44, 39.94], [-2.42, -3.74, 38.88], [-7.11, 1.4, 38.32], [-5.99, -0.02, 38.35], [-6.12, -2.52, 38.26], [-0.75, -6.23, 38.0], [-2.37, -6.22, 37.7], [-6.02, -1.22, 37.01], [-4.88, -6.24, 36.71], [-2.45, -7.53, 36.45], [-2.32, -5.02, 36.37], [-3.44, -3.61, 36.41], [-6.13, 1.25, 35.79], [-3.71, -3.57, 34.78], [-6.39, 1.29, 34.17], [-7.85, 0.21, 34.14], [-7.98, -2.31, 34.22], [-5.39, -1.08, 33.88], [-4.25, -6.11, 33.59], [-7.92, -1.1, 32.89], [-1.73, -6.05, 32.6], [-4.28, -7.27, 32.22], [-4.21, -4.76, 32.38], [-2.74, -3.71, 32.24], [-7.3, 1.34, 31.59], [-2.51, -3.8, 30.63], [-7.15, 1.2, 29.98], [-6.01, -0.22, 29.95], [-6.17, -2.83, 29.53], [-0.74, -6.18, 29.87], [-2.32, -6.26, 29.44], [-6.19, -1.31, 28.52], [-4.85, -6.27, 28.61], [-2.01, -7.55, 28.26], [-2.35, -5.09, 28.07], [-3.52, -3.72, 28.05], [-3.96, -3.76, 26.49]], "largest_force_eV_per_A": 0.099}, "notes_on_the_results": {"warnings": ["The joined cell has rearranged, moving an atom of O in SeO₂ by 2.0 Å, and another search could end elsewhere."]}, "run_times": ["structure search with the learned potential PET-MAD and D3 (264 atoms): 1,220 s on 16 vCPUs (AMD EPYC).", "r²SCAN+rVV10 potentials and edges of a bulk crystal in our DFT code, 2 runs (12 to 24 atoms): 6 to 7 s each on 16 vCPUs (AMD EPYC).", "HSE06 band edges of a bulk crystal in our DFT code, 2 runs (12 to 24 atoms): 14 to 29 s each on 16 vCPUs (AMD EPYC, Intel Xeon).", "r²SCAN+rVV10 relaxation of a slab in our DFT code, 3 runs (120 to 264 atoms): 103 to 1,420 s each on 16 vCPUs (Intel Xeon).", "r²SCAN+rVV10 single point of a slab in our DFT code (264 atoms): 364 s on 60 vCPUs (Intel Xeon).", "r²SCAN+rVV10 single point of a slab in our DFT code, 2 runs (120 to 144 atoms): 170 to 210 s each on 16 vCPUs (AMD EPYC)."]}